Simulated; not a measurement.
{"formula": "V12Pt3As", "space_group": "Pmmm", "property": "plasma frequency and Fermi velocity", "method": {"name": "r²SCAN", "program": "The DFT code and BoltzTraP2 26.3.1", "known_error": "In our tests on 28 metals, its plasma frequencies missed the measured ones by 13% in the median and were mostly too high, most of all in the magnets Fe and FeSn, at 1.7 and 2.6 times the measured."}, "notes": ["BoltzTraP2 interpolated the bands from 1100 irreducible k-points. The sums over the Fermi surface are at 300 K, without spin–orbit coupling. The plasma frequency is Drude's, unscreened. All electrons are taken to have one mean free path λ, which isn't calculated. Correlations that make electrons heavier are left out.", "These are the figures of the magnetic order that is given, and can change much with that order."], "caution": "The crystal's structure or ground state is in some doubt; see the notes after the results.", "values": {"plasma_frequency_eV": 2.05, "rms_fermi_velocity_1e5_m_per_s": 1.33, "resistivity_times_mean_free_path_1e-16_ohm_m2": 17.8, "lowest_plasma_frequency_eV": 1.7, "highest_plasma_frequency_eV": 2.25, "resistivity_times_mean_free_path_along_best_axis_1e-16_ohm_m2": 15.7, "resistivity_times_mean_free_path_along_worst_axis_1e-16_ohm_m2": 22.3}, "structure": {"cell": {"a": 4.767, "b": 4.774, "c": 9.531}, "sites": [["V", "2i", 0.2511, 0, 0], ["V", "2j", 0.2508, 0, 0.5], ["V", "2r", 0, 0.5, 0.1219], ["V", "2r", 0, 0.5, 0.3721], ["V", "4v", 0.5, 0.249, 0.2554], ["Pt", "1f", 0.5, 0.5, 0], ["Pt", "2q", 0, 0, 0.2472], ["As", "1h", 0.5, 0.5, 0.5]], "relaxed_in": "r²SCAN", "starting_structure": "a guess, made by putting other elements into another crystal's structure, and relaxing or resizing it with learned potentials"}, "ground_state": {"method": "r²SCAN", "program": "dft", "energy_above_hull_meV_per_atom": 18, "magnetic_order": "antiferromagnetic", "kind_of_order_is_decided_in_this_method": false}, "notes_on_the_results": {"notes": ["The plasma frequency is 2.25 eV along a, 2.15 along b and 1.70 along c, with a root mean square of 2.05. On their own k-mesh, these sums have 1.24 states per eV and atom at the Fermi level.", "The resistivity times λ is 15.7 × 10⁻¹⁶ Ω m² along a, 16.7 along b and 22.3 along c, with a harmonic mean of 17.8.", "The remaining notes are on the crystal's structure and ground state.", "The magnetic order is undecided, since the lowest states are too close to rank with confidence. DFT often gives a metal weak moments that the real one lacks, so this one's may not be real.", "The moments vanish in a run with spin–orbit coupling, so the magnetic order that is given may exist only without it."]}, "run_times": {"this_property": ["r²SCAN single point with band energies, 9 runs (16 atoms, 448 k-points, spin-polarised): from 89 s (bands at 80 k-points) to 3.9 min (bands at 165 k-points) on 16 vCPUs, summing to 24 min.", "BoltzTraP2, band interpolation and Boltzmann transport, 4 runs (16 atoms, 22 bands): from 5 s (80 irreducible k-points) to 11 s (1,100 irreducible k-points) on 4 vCPUs (Intel Xeon), summing to 27 s.", "Together these used 6.3 vCPU-hours."]}}